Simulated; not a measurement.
{"title": "Electromigration barriers: the Mo antisite with a vacancy in Al5Mo", "crystal": {"formula": "Al5Mo", "structure": "space group R-3c", "space group": "R-3c (167)", "r²SCAN conventional cell's edges in Å, and its angles": [4.904, 4.904, 26.212, 90.0, 90.0, 120.0]}, "method": "Plane-wave PAW DFT in our DFT code, in a periodic cell of 192 sites, at the perfect crystal's lattice at 0 K, with no spin–orbit coupling or zero-point energy. The learned potential PET-MAD proposed the starting structures, and gives none of the values. Structures and vibrations are r²SCAN's, without spin, with 0.25 eV of Gaussian smearing and k-points about 0.22 Å⁻¹ apart. Energies are single points on an interpolated mesh that is three times as fine, extrapolated from 0.15 eV of smearing to none, each with a search for lower electronic and magnetic states at 0.32 Å⁻¹. PBEsol and RPBE take those structures, scaled to their own volumes of the crystal. The smooth cutoff's middle is 450 eV in r²SCAN and 360 eV in the others. Each energy is corrected to zero pressure, by r²SCAN's stress and bulk modulus. The vibrations of form 2 were run separately, in 36 minutes on an H100, and aren't among its listed runs.", "lab_check": "This method missed its lab check. The main method differed from the measured values of 12 energies of vacancies' formation and migration by 12% on average; 5 elements' activation energies of self-diffusion by 3% on average; 5 elements' diffusion coefficients at high temperatures by a factor of 6.9 on average (all too low); 7 tracers' activation energies in compounds by 27% on average (5 too high); and 4 tracers' diffusion coefficients in compounds by a factor of 110 on average (all too low). Those are in Al, Co, Cu, Mo, MoSi2, Ni2Si, Ni3Al, NiAl, TiAl and W, and we found no firm value for Ru, Rh or Ir. Only the compounds' tracers were outside our limits. Compounds were taken as exactly stoichiometric, though a slight excess of one element can move their energies by more than these misses.", "our_tests": "In r²SCAN, in five or six crystals of high symmetry, cells of over twice the size moved 24 single defects' formation energies by 2% on average (0.13 eV at most), and 10 vacancies' barriers by 2% (0.08 eV). One of those cells' 9 searches for an interstitial missed its lowest form, by 0.2 eV. Denser k-points moved such energies by under 1% on average, and prefactors by up to threefold. A second search, on another potential, repeated 20 of 20 defects' barriers, and VASP's single points differed on 13 by under 1% on average (0.04 eV at most). A search can still miss a lower form or route. ", "about": "As this defect travels it carries 2 Al atoms the other way and 1 Mo atom with it. A migration barrier is the highest saddle of the lowest route found on which the defect advances without end, over the lowest form that has the same atoms, which needn't lie on that route. How much it carries depends on its number too, so the activation energy adds its formation energy, with atoms taken from or given to the bulk. That is an effective energy at 300 °C, with the chemical potentials that the bulk's single defects set at the exact composition. Rates are from classical harmonic transition-state theory, with the forms in equilibrium with each other, and are poor for barriers under about 0.15 eV. All methods use r²SCAN's vibrations of all the free atoms, in which any mode under 1.0 THz counts as that, but for a saddle's unstable one. Diffusion is that of a walk on the listed hops. A hop with no prefactor of its own takes that of r²SCAN's limiting one, and a form with no vibrations of its own takes the entropy of r²SCAN's lowest. The walk's count of parallel paths can be threefold off. The temperatures stand for a working chip, an accelerated test and the hottest step in making its wiring, at zero pressure. The current's force isn't calculated here. Lengths are in Å, volumes in Å³, charges in e and moments in μB. Directions have three indices. Bader charges are rough, and are left out where the program found their basins unstable.", "search": {"about": "The potential tried hops of near atoms of either element into an empty site, and of two in a chain where one alone fell back. The defect had to stay within about 5 Å across, with at most three further misplaced atoms or empty sites. It sought no saddle over 7 eV. r²SCAN screened the likely hops by single points, and refined the lowest routes by climbing-image elastic bands.", "on the potential": {"forms": 231, "elastic bands": 527}, "in r²SCAN": {"single points": 53, "relaxations": 14, "elastic bands": 12}}, "effective formation energy of its lowest form, eV": {"r²SCAN": 3.27, "PBEsol": 3.08, "RPBE": 2.96, "spread": "0.31 eV, or 10% of their mean size"}, "binding energy of form 1 against its parts far apart (Al vacancy and Mo on Al's site), in eV, positive if bound": {"r²SCAN": 0.04, "PBEsol": 0.03, "RPBE": 0.02}, "supercell": [[9.8071, 5.6621, 8.7374], [-9.8071, 5.6621, 8.7374], [0.0, -11.3243, 8.7374]], "perfect crystal, in r²SCAN": {"Al": {}, "Mo": {}}, "forms, with energies over each method's lowest": [{"form": 1, "energy, eV": {"r²SCAN": 0.0, "PBEsol": 0.0, "RPBE": 0.0}, "in r²SCAN": {"parts": [{"part": "Al vacancy", "site's multiplicity and symmetry": "18, .2", "neighbours": {"Al": "1 at 2.55, 1 at 2.57, 1 at 2.59, 1 at 2.66, 3 at 2.68, 1 at 2.71, 2 at 2.92", "Mo": "2 at 2.81"}, "neighbours in the perfect cell": {"Al": "2 at 2.71, 2 at 2.76, 4 at 2.79, 2 at 2.92", "Mo": "2 at 2.71"}}, {"part": "Mo on Al's site", "site's multiplicity and symmetry": "12, 3.", "neighbours": {"Al": "1 at 2.64, 2 at 2.66, 1 at 2.72, 2 at 2.74, 1 at 2.78, 1 at 2.82, 1 at 2.85", "Mo": "1 at 2.84, 1 at 2.88, 1 at 2.92"}}], "the parts' distances from each other, from an antisite's lattice site": [3.99], "structure": {"elements, in order": "Al158Mo33", "positions": [[-1.6757, 2.8318, 10.9254], [-3.2156, 5.6659, 15.293], [-2.4498, 4.2463, 8.7065], [-3.2958, 2.8748, 15.2938], [7.3528, -1.417, 13.0382], [-1.5971, 5.6193, 10.9286], [-2.4497, 4.2483, 17.541], [-0.8367, 4.2022, 15.2916], [-4.0564, 4.2917, 10.9304], [-4.9036, -2.8313, 13.1647], [-4.1315, 7.0768, 10.9231], [4.1212, 4.2395, 6.5392], [-4.9053, -2.8387, 17.4098], [4.0646, 1.4634, 6.56], [4.9141, 2.882, 13.0124], [-4.0582, -1.4665, 19.6543], [4.9155, 2.8609, 8.8169], [6.5123, 2.8007, 6.561], [3.2914, -8.4594, 10.9173], [-7.3596, 1.4132, 13.1715], [3.2131, -5.6651, 10.9143], [1.6808, -2.8359, 15.2868], [2.4333, -4.2503, 8.6718], [1.6019, -5.6297, 15.2939], [2.4606, 7.0964, 13.0368], [3.2814, -2.8795, 10.918], [2.466, -4.2536, 17.5371], [4.0454, -4.2864, 15.2727], [0.8099, -4.2203, 10.9168], [2.4492, -7.0783, 13.1669], [3.2331, 2.86, 10.9141], [1.685, 5.6661, 15.2923], [2.4518, 4.2575, 8.672], [1.622, 2.8752, 15.2931], [-7.3578, -1.4213, 13.0446], [3.38, 5.692, 10.9073], [2.459, 4.2442, 17.5382], [4.0788, 4.22, 15.274], [0.8732, 4.309, 10.9154], [-0.0113, 0.0133, 4.4256], [0.7624, -1.4195, 10.9166], [-0.7561, 1.4149, 15.2922], [-0.0057, 0.0108, 8.6674], [-0.837, -1.3814, 15.2898], [0.0037, -0.0041, 21.7798], [0.8447, 1.3799, 10.9195], [0.0095, -0.0122, 17.5406], [1.6207, -0.0483, 15.2869], [-1.6086, 0.0388, 10.9188], [0.0002, -2.8315, 13.163], [0.7964, 7.0769, 10.919], [-0.767, 9.9044, 15.2906], [0.0083, -2.84, 17.4139], [-0.8413, 7.1248, 15.2925], [-0.0104, -2.8225, 4.2993], [0.8742, -1.4796, 19.6617], [-0.0023, 8.4993, 17.5404], [1.6259, 8.4606, 15.2885], [-1.5981, -2.7962, 19.654], [-2.4454, 1.4129, 13.1725], [-1.678, -0.0086, 19.6582], [6.5713, -2.8449, 15.2919], [-2.4477, 1.4099, 17.4117], [6.5087, -5.6218, 15.2835], [-2.5539, 1.4376, 4.2117], [-1.6035, 2.7823, 19.661], [7.2449, -4.2512, 17.6594], [8.9307, -4.2919, 15.3276], [5.748, -4.2011, 10.9181], [-2.4511, -1.4196, 21.9063], [8.0965, 2.8745, 10.9164], [-3.2305, 0.0188, 6.5557], [7.3561, 4.2885, 8.6757], [-3.2893, -2.7792, 6.5497], [-2.4497, -1.4164, 13.0374], [-1.5781, 0.0097, 2.1823], [-2.4518, -1.4152, 8.7978], [-0.8454, -1.4484, 6.5486], [5.7679, 4.4876, 10.9047], [-4.9066, 5.6641, 13.1745], [5.6633, -1.4055, 10.9188], [4.1496, 1.4161, 15.2875], [4.9022, 0.0127, 8.6775], [4.0819, -1.3907, 15.3122], [-4.8748, -5.6738, 13.0349], [5.7375, 1.4005, 10.9205], [4.9246, -0.0544, 17.5677], [6.5145, -0.0404, 15.2788], [3.2915, 0.0553, 10.9203], [4.8973, -2.8298, 13.1691], [-5.6858, 4.2563, 6.5784], [4.9236, -2.896, 17.4655], [-5.7389, 1.4666, 6.5733], [-4.9046, 2.8306, 13.0471], [-3.9983, -7.2515, 10.9756], [-4.8903, 2.837, 8.8056], [-3.2822, 2.7984, 6.5634], [3.3972, -2.8261, 19.6668], [2.4646, 1.4261, 13.1667], [3.252, -0.0323, 19.6597], [-8.1286, -2.8492, 15.2982], [2.4721, 1.3983, 17.4099], [-8.199, -5.6225, 15.2881], [2.4566, 1.4159, 4.3042], [-6.51, -2.8797, 10.9182], [-7.3502, -4.2492, 17.5319], [-5.7299, -4.2966, 15.2905], [0.8598, 1.4458, 19.6588], [2.4476, -1.4166, 21.903], [-6.5881, 2.8339, 10.9255], [1.6694, 0.0108, 6.5465], [-7.3619, 4.2477, 8.6788], [1.6018, -2.7832, 6.5498], [2.4533, -1.4149, 13.0402], [-6.5134, 5.622, 10.9202], [2.4445, -1.4102, 8.7984], [4.0559, -1.4575, 6.558], [0.8349, -1.3621, 2.1832], [0.0126, 5.669, 13.1694], [0.7652, 4.2446, 19.6612], [-0.7753, -4.2488, 6.5526], [0.003, 5.6643, 17.4146], [-0.8439, -7.0452, 6.5459], [-0.0241, -5.6813, 13.0419], [-8.9696, 1.3769, 10.9232], [-0.034, -5.6736, 8.8158], [1.5992, -5.7132, 6.5563], [8.1913, 0.0611, 10.9248], [0.001, 2.813, 21.9175], [0.7747, 1.4206, 2.173], [-0.793, 4.2501, 6.5447], [-0.0365, -8.5105, 8.6842], [-0.8711, 1.4661, 6.5289], [0.0092, 2.8396, 13.039], [0.847, -7.1333, 10.9049], [-0.0073, 2.8438, 8.7908], [1.5935, 2.8004, 6.5483], [-1.6212, -8.4372, 10.9581], [7.3483, 1.4315, 13.1661], [-1.7397, -5.741, 10.9701], [-3.2193, -2.8484, 15.2826], [-2.4567, -4.2666, 8.6776], [-3.2893, -5.6518, 15.2773], [-2.4491, 7.0769, 13.0442], [-1.6132, -2.8987, 10.9096], [-2.455, -4.2643, 17.5295], [-0.8435, -4.2915, 15.2974], [-4.0696, -4.21, 10.905], [4.894, 5.7351, 13.1398], [-4.1267, -1.4205, 10.9187], [-5.6738, 1.4137, 15.2946], [-4.897, -0.0036, 8.6788], [-5.7501, -1.3806, 15.2896], [4.8986, -5.6663, 13.0298], [-4.0587, 1.3703, 10.9274], [-4.9078, -0.0044, 17.5357], [-3.2948, -0.0461, 15.2903], [-6.5098, 0.0418, 10.9259], [-2.4577, -7.0868, 8.6935], [-2.4498, 4.2449, 13.1119], [-4.9013, -2.8313, 8.73], [4.9047, 2.8257, 4.3667], [-7.3513, 1.4148, 8.743], [2.4317, -4.253, 13.0932], [2.4465, -7.0799, 8.7342], [2.4502, 4.2542, 13.107], [0.0292, -0.0126, -0.0158], [0.0012, -0.0012, 13.1068], [-0.0074, -2.8277, 8.7279], [-0.0041, 8.4908, 13.1079], [-2.4477, 1.4121, 8.7466], [7.3548, -4.2519, 13.1065], [-2.4533, -1.4259, 17.4676], [-2.4593, -1.3796, 4.3682], [-4.9025, 5.6626, 8.7488], [4.9005, 0.0007, 13.105], [4.8993, -2.8317, 8.7405], [-4.9741, 2.871, 4.4458], [2.4417, 1.4186, 8.7293], [-7.344, -4.2516, 13.1051], [2.4464, -1.4258, 17.4674], [2.4491, -1.4138, 4.3693], [-0.0079, 5.6652, 8.7418], [-0.0017, -5.6598, 4.367], [0.0059, 2.8272, 17.4786], [0.0549, 2.8215, 4.3614], [7.357, 1.4214, 8.7396], [-2.4528, -4.2109, 13.0958], [4.8724, 5.6256, 8.6538], [-4.9037, -0.0015, 13.1102], [-2.4687, -7.126, 13.2179]]}}}, {"form": 2, "energy, eV": {"r²SCAN": 0.02, "PBEsol": 0.01, "RPBE": 0.01}, "in r²SCAN": {"parts": [{"part": "Al vacancy", "site's multiplicity and symmetry": "18, .2"}, {"part": "Mo on Al's site", "site's multiplicity and symmetry": "12, 3."}], "the parts' distances from each other, from an antisite's lattice site": [3.86], "its vibrations' entropy over form 1's, with thermal expansion, in k": 0.2, "its share of these defects at 300 °C": 0.43}}, {"form": 3, "energy, eV": {"r²SCAN": 0.18, "PBEsol": 0.18, "RPBE": 0.17}, "in r²SCAN": {"parts": [{"part": "Al vacancy", "site's multiplicity and symmetry": "18, .2"}, {"part": "Mo on Al's site", "site's multiplicity and symmetry": "12, 3."}], "the parts' distances from each other, from an antisite's lattice site": [4.81]}}, {"form": 4, "energy, eV": {"r²SCAN": 0.2, "PBEsol": 0.18, "RPBE": 0.18}, "in r²SCAN": {"parts": [{"part": "Al vacancy", "site's multiplicity and symmetry": "18, .2"}, {"part": "Mo on Al's site", "site's multiplicity and symmetry": "12, 3."}], "the parts' distances from each other, from an antisite's lattice site": [4.84]}}, {"form": 5, "energy, eV": {"r²SCAN": 0.37, "PBEsol": 0.35, "RPBE": 0.29}, "in r²SCAN": {"parts": [{"part": "Al vacancy", "site's multiplicity and symmetry": "12, 3."}, {"part": "Mo on Al's site", "site's multiplicity and symmetry": "18, .2"}], "the parts' distances from each other, from an antisite's lattice site": [3.86]}}, {"form": 6, "energy, eV": {"r²SCAN": 0.38, "PBEsol": 0.34, "RPBE": 0.33}, "in r²SCAN": {"parts": [{"part": "Al vacancy", "site's multiplicity and symmetry": "18, .2"}, {"part": "Mo on Al's site", "site's multiplicity and symmetry": "12, 3."}], "the parts' distances from each other, from an antisite's lattice site": [2.76]}}, {"form": 7, "energy, eV": {"r²SCAN": 0.38, "PBEsol": 0.39, "RPBE": 0.36}, "in r²SCAN": {"parts": [{"part": "Al vacancy", "site's multiplicity and symmetry": "18, .2"}, {"part": "Mo on Al's site", "site's multiplicity and symmetry": "18, .2"}], "the parts' distances from each other, from an antisite's lattice site": [2.79]}}, {"form": 8, "energy, eV": {"r²SCAN": 0.4, "PBEsol": 0.41, "RPBE": 0.37}, "in r²SCAN": {"parts": [{"part": "Al vacancy", "site's multiplicity and symmetry": "12, 3."}, {"part": "Mo on Al's site", "site's multiplicity and symmetry": "12, 3."}], "the parts' distances from each other, from an antisite's lattice site": [2.83]}}, {"form": 9, "energy, eV": {"r²SCAN": 0.45, "PBEsol": 0.36, "RPBE": 0.33}, "in r²SCAN": {"parts": [{"part": "Al vacancy", "site's multiplicity and symmetry": "18, .2"}, {"part": "Mo on Al's site", "site's multiplicity and symmetry": "18, .2"}], "the parts' distances from each other, from an antisite's lattice site": [2.92], "other atoms far off any site, with that distance": [["Al", 0.75]]}}, {"form": 10, "energy, eV": {"r²SCAN": 0.51, "PBEsol": 0.49, "RPBE": 0.45}, "in r²SCAN": {"parts": [{"part": "Al vacancy", "site's multiplicity and symmetry": "18, .2"}, {"part": "Mo on Al's site", "site's multiplicity and symmetry": "18, .2"}], "the parts' distances from each other, from an antisite's lattice site": [2.79]}}, {"form": 11, "energy, eV": {"r²SCAN": 0.52, "PBEsol": 0.51, "RPBE": 0.48}, "in r²SCAN": {"parts": [{"part": "Al vacancy", "site's multiplicity and symmetry": "18, .2"}, {"part": "Mo on Al's site", "site's multiplicity and symmetry": "12, 3."}], "the parts' distances from each other, from an antisite's lattice site": [2.71]}}, {"form": 12, "energy, eV": {"r²SCAN": 0.72, "PBEsol": 0.73, "RPBE": 0.66}, "in r²SCAN": {"parts": [{"part": "Al vacancy", "site's multiplicity and symmetry": "12, 3."}, {"part": "Mo on Al's site", "site's multiplicity and symmetry": "18, .2"}], "the parts' distances from each other, from an antisite's lattice site": [2.76]}}, {"form": 13, "energy, eV": {"r²SCAN": 0.96, "PBEsol": 0.95, "RPBE": 0.88}, "in r²SCAN": {"parts": [{"part": "Al vacancy", "site's multiplicity and symmetry": "12, 3."}, {"part": "Mo on Al's site", "site's multiplicity and symmetry": "18, .2"}], "the parts' distances from each other, from an antisite's lattice site": [2.71]}}], "hops, with energies likewise": [{"hop": 1, "from form": 6, "to form": 8, "moves": ["Al goes 2.33 Å, from Al's site to Al's site"], "saddle, eV": {"r²SCAN": 0.91, "PBEsol": 0.75, "RPBE": 0.7}}, {"hop": 2, "from form": 10, "to form": 7, "moves": ["Al goes 2.44 Å along about ⟨210⟩, from Al's site to Al's site"], "saddle, eV": {"r²SCAN": 0.93, "PBEsol": 0.88, "RPBE": 0.83}}, {"hop": 3, "from form": 12, "to form": 10, "moves": ["Al goes 2.34 Å, from Al's site to Al's site"], "saddle, eV": {"r²SCAN": 1.1, "PBEsol": 0.99, "RPBE": 0.91}}, {"hop": 4, "from form": 5, "to form": 12, "moves": ["Al goes 2.68 Å along about ⟨1-10⟩, from Al's site to Al's site"], "saddle, eV": {"r²SCAN": 1.2, "PBEsol": 1.07, "RPBE": 0.98}}, {"hop": 5, "from form": 8, "to form": 11, "moves": ["Al goes 2.61 Å, from Al's site to Al's site"], "saddle, eV": {"r²SCAN": 1.21, "PBEsol": 1.09, "RPBE": 1.03}}, {"hop": 6, "from form": 10, "to form": 5, "moves": ["Al goes 2.47 Å, from Al's site to Al's site"], "saddle, eV": {"r²SCAN": 1.21, "PBEsol": 1.05, "RPBE": 0.98}}, {"hop": 7, "from form": 13, "to form": 9, "moves": ["Al goes 2.31 Å, from Al's site to Al's site"], "saddle, eV": {"r²SCAN": 1.29, "PBEsol": 1.13, "RPBE": 1.05}}, {"hop": 8, "from form": 10, "to form": 10, "moves": ["Al goes 2.59 Å along about ⟨120⟩, from Al's site to Al's site"], "saddle, eV": {"r²SCAN": 1.27, "PBEsol": 1.17, "RPBE": 1.09}}, {"hop": 9, "from form": 9, "to form": 13, "moves": ["Al goes 2.41 Å, from Al's site to Al's site"], "saddle, eV": {"r²SCAN": 1.35, "PBEsol": 1.2, "RPBE": 1.13}}, {"hop": 10, "from form": 7, "to form": 10, "moves": ["Mo goes 2.75 Å along about ⟨120⟩, from Al's site to Al's site"], "saddle, eV": {"r²SCAN": 1.72, "PBEsol": 1.61, "RPBE": 1.54}, "r²SCAN Vineyard prefactor from form 1, THz": 22.0}, {"hop": 11, "from form": 11, "to form": 13, "moves": ["Mo goes 2.31 Å, from Al's site to Al's site"], "saddle, eV": {"r²SCAN": 1.94, "PBEsol": 1.86, "RPBE": 1.76}}, {"hop": 12, "from form": 6, "to form": 12, "moves": ["Mo goes 2.96 Å, from Al's site to Al's site"], "saddle, eV": {"r²SCAN": 2.22, "PBEsol": 2.15, "RPBE": 2.04}, "r²SCAN Vineyard prefactor from form 1, THz": 12.0}], "directions": {"in the basal plane": {"the hops in one period of r²SCAN's route, each in some orientation and sense": [10, 8, 2, 10, 8, 2], "limiting hop": {"r²SCAN": 10, "PBEsol": 10, "RPBE": 10}, "migration barrier, eV": {"r²SCAN": 1.72, "PBEsol": 1.61, "RPBE": 1.54, "spread": "0.18 eV, or 11% of their mean size"}, "form 1 isn't on this route, whose barrier from its own lowest form is, in eV": {"r²SCAN": 1.34, "PBEsol": 1.23, "RPBE": 1.18}, "activation energy, with its formation, eV": {"r²SCAN": 4.98, "PBEsol": 4.69, "RPBE": 4.49, "spread": "0.49 eV, or 10% of their mean size"}, "r²SCAN migration volume": 1.6, "rates": {"r²SCAN unstable mode, i THz": 3.2, "r²SCAN Vineyard prefactor from form 1, in the fixed cell, THz": 22.0, "prefactor with thermal expansion, as used, THz": 37.0, "log10 of the passages over one such saddle each way, per second, over the number of defects in the lowest form": {"100 °C": {"r²SCAN": -9.6, "PBEsol": -8.2, "RPBE": -7.2, "spread": 2.4}, "300 °C": {"r²SCAN": -1.5, "PBEsol": -0.6, "RPBE": 0.1, "spread": 1.6}, "400 °C": {"r²SCAN": 0.7, "PBEsol": 1.5, "RPBE": 2.1, "spread": 1.4}}}, "log10 of the defect's own diffusion coefficient at 300 °C, in cm²/s": {"r²SCAN": -17.3, "PBEsol": -16.4, "RPBE": -15.8}, "limiting saddle, in r²SCAN": {"moving atoms": [{"element": "Mo", "off the straight line": 0.33, "neighbours": {"Al": "1 at 2.46, 1 at 2.58, 1 at 2.64, 1 at 2.78, 1 at 2.79, 1 at 2.84, 1 at 3.17", "Mo": "1 at 2.58, 1 at 2.98"}}], "structure": {"elements, in order": "Al158Mo33", "positions": [[-2.4643, -7.0725, 13.1642], [-3.2377, 5.6685, 15.3082], [-2.5165, 4.2194, 8.6391], [-3.3136, 2.8447, 15.3364], [7.357, -1.4143, 13.0513], [-2.4575, 4.2422, 17.5505], [-0.8512, 4.1832, 15.3143], [-3.9784, 4.3026, 10.9049], [-4.8884, -2.8161, 13.18], [-4.148, 7.079, 10.9087], [4.159, 4.2401, 6.5401], [-4.8849, -2.8459, 17.4109], [4.0472, 1.4679, 6.5566], [4.9353, 2.8335, 13.0621], [-4.0895, -1.4486, 19.6536], [4.9335, 2.8299, 8.7889], [6.538, 2.7555, 6.511], [3.2939, -8.4591, 10.9154], [-7.3549, 1.4261, 13.1682], [3.2079, -5.6655, 10.9278], [1.6742, -2.8384, 15.3024], [2.4448, -4.2416, 8.6828], [1.6227, -5.6252, 15.2774], [2.3797, 7.0485, 12.9886], [3.2877, -2.8728, 10.9319], [2.4043, -4.2614, 17.5878], [4.0563, -4.2891, 15.3059], [0.8325, -4.1899, 10.9272], [2.4544, -7.0952, 13.1752], [3.3052, 2.7965, 10.94], [1.6668, 5.6575, 15.2738], [2.5142, 4.255, 8.6518], [1.5827, 2.8732, 15.2634], [-7.3455, -1.4045, 13.0398], [3.3539, 5.6418, 10.9294], [2.455, 4.2513, 17.5421], [4.0728, 4.213, 15.3099], [1.1197, 4.262, 10.9071], [0.0028, 0.0059, 4.4341], [0.7514, -1.4045, 10.9325], [-0.7796, 1.4272, 15.2845], [-0.0073, 0.0394, 8.6886], [-0.8431, -1.372, 15.2999], [-0.0006, -0.018, 21.768], [0.8563, 1.3759, 10.921], [-0.0015, -0.0169, 17.5444], [1.6032, -0.0418, 15.296], [-1.6033, 0.1751, 10.9361], [-0.007, -2.827, 13.1799], [0.436, 6.9124, 10.9148], [-0.7662, 9.8905, 15.2775], [-0.0303, -2.872, 17.4214], [-0.8462, 7.0722, 15.2535], [0.003, -2.8265, 4.3115], [0.8276, -1.5322, 19.651], [-0.0002, 8.4824, 17.5286], [1.6004, 8.4351, 15.2768], [-1.6841, -2.7444, 19.6696], [-2.4499, 1.4629, 13.1599], [-1.6908, -0.005, 19.6605], [6.5891, -2.8329, 15.2954], [-2.4452, 1.3978, 17.4199], [6.5198, -5.6212, 15.2832], [-2.4434, 1.4157, 4.3062], [-1.6051, 2.7859, 19.6658], [7.3638, -4.2485, 17.5303], [8.9697, -4.3002, 15.28], [5.7458, -4.2037, 10.9255], [-2.4614, -1.4343, 21.9053], [8.1322, 2.8298, 10.9195], [-3.2126, 0.008, 6.559], [7.36, 4.2389, 8.6601], [-3.2774, -2.7771, 6.5703], [-2.4496, -1.3893, 13.0381], [-1.6028, -0.0452, 2.1786], [-2.4455, -1.3774, 8.8157], [-0.8328, -1.4454, 6.5605], [5.7635, 4.2901, 10.9249], [-4.9044, 5.6613, 13.1685], [5.67, -1.4185, 10.9326], [4.1325, 1.4305, 15.2895], [4.895, 0.001, 8.6826], [4.0564, -1.3648, 15.2965], [-4.9111, -5.6604, 13.0355], [5.7651, 1.3631, 10.9248], [4.9001, 0.007, 17.5397], [6.5102, -0.0393, 15.2985], [3.2976, 0.0333, 10.9311], [4.9019, -2.8325, 13.1773], [5.694, 7.0887, 10.9165], [-5.6882, 4.2434, 6.538], [4.895, -2.8351, 17.4136], [-5.7746, 1.4461, 6.5269], [-4.9176, 2.8514, 13.0542], [-4.0712, -7.1215, 10.9156], [-4.9284, 2.8279, 8.7988], [-3.3165, 2.778, 6.5341], [3.2848, -2.8055, 19.654], [2.4381, 1.4293, 13.171], [3.2034, -0.0114, 19.6579], [-8.1202, -2.8294, 15.2873], [2.4487, 1.4224, 17.4058], [-8.1956, -5.6242, 15.2833], [2.449, 1.4184, 4.3137], [-6.5059, -2.8707, 10.9252], [-7.3575, -4.2534, 17.5366], [-5.7487, -4.2837, 15.2845], [0.8428, 1.4463, 19.6578], [2.4386, -1.4377, 21.8968], [-6.5694, 2.841, 10.9244], [1.6864, 0.0156, 6.5669], [-7.3631, 4.2396, 8.6703], [1.6108, -2.7762, 6.5631], [2.4486, -1.412, 13.0532], [-6.499, 5.6061, 10.9252], [2.4429, -1.4054, 8.8093], [4.0769, -1.4538, 6.5524], [0.8445, -1.3753, 2.1805], [-0.0307, 5.5409, 13.112], [0.7755, 4.2457, 19.6607], [-0.7625, -4.2402, 6.5596], [-0.0001, 5.6589, 17.4078], [-0.8414, -7.0307, 6.5552], [-0.002, -5.6641, 13.0348], [-8.9557, 1.3727, 10.9221], [-0.0013, -5.6581, 8.8014], [1.6113, -5.7038, 6.554], [8.2072, 0.0433, 10.9247], [0.0047, 2.8293, 21.9046], [0.771, 1.4119, 2.1828], [-0.7806, 4.2324, 6.535], [0.0006, -8.4954, 8.673], [-0.8439, 1.4724, 6.5649], [-0.0879, 2.8285, 12.9396], [0.8415, -7.1245, 10.9195], [-0.0821, 2.8522, 8.8855], [1.5741, 2.8143, 6.5958], [-1.6083, -8.4424, 10.9203], [7.3651, 1.4156, 13.1745], [-1.6934, -5.651, 10.923], [-3.2039, -2.8582, 15.3285], [-2.4508, -4.2327, 8.6855], [-3.2941, -5.6144, 15.3003], [-2.3926, 6.9458, 12.9087], [-1.6183, -2.8447, 10.9312], [-2.3767, -4.4173, 17.6966], [-0.8561, -4.2992, 15.2972], [-4.0635, -4.1873, 10.9287], [4.9172, 5.6678, 13.175], [-4.1282, -1.3785, 10.9238], [-5.6815, 1.4143, 15.2969], [-4.8944, 0.0303, 8.6803], [-5.7334, -1.3679, 15.2954], [4.9, -5.6596, 13.0469], [-3.9823, 1.4729, 10.934], [-4.9079, 0.0025, 17.5361], [-3.2851, -0.0431, 15.2859], [-6.484, 0.0712, 10.9163], [-2.4505, -7.0729, 8.7393], [-2.5198, 4.2135, 13.2237], [-4.8993, -2.826, 8.7444], [4.8948, 2.8255, 4.3657], [-7.3652, 1.4133, 8.7302], [2.4514, -4.2466, 13.1124], [2.4473, -7.0745, 8.7365], [2.5297, 4.2383, 13.1398], [-0.001, -0.0031, -0.0082], [0.0012, 0.0166, 13.1106], [-0.0054, -2.8151, 8.746], [-0.0184, 8.4598, 13.0981], [-2.474, 1.4268, 8.7257], [7.3549, -4.2473, 13.1047], [-2.4597, -1.4059, 17.4693], [-2.4396, -1.4149, 4.3716], [-4.9431, 5.6669, 8.7123], [4.9081, 0.0008, 13.1115], [4.8907, -2.8336, 8.7563], [-4.9094, 2.8329, 4.3585], [2.4589, 1.4239, 8.7594], [-7.3576, -4.248, 13.1032], [2.4419, -1.4273, 17.4774], [2.4322, -1.4086, 4.3783], [0.043, 5.6123, 8.6517], [0.0023, -5.6607, 4.3714], [0.0032, 2.8259, 17.48], [-0.0008, 2.8313, 4.3655], [7.3608, 1.4154, 8.7328], [-2.456, -4.2456, 13.1162], [4.9283, 5.6616, 8.7333], [-4.907, 0.016, 13.1057], [-1.3358, 4.2826, 10.9315]]}}}, "along c": {"the hops in one period of r²SCAN's route, each in some orientation and sense": [12, 3, 8, 3, 12, 1, 5, 11, 7, 9, 11, 5, 1], "limiting hop": {"r²SCAN": 12, "PBEsol": 12, "RPBE": 12}, "migration barrier, eV": {"r²SCAN": 2.22, "PBEsol": 2.15, "RPBE": 2.04, "spread": "0.18 eV, or 8% of their mean size"}, "form 1 isn't on this route, whose barrier from its own lowest form is, in eV": {"r²SCAN": 1.84, "PBEsol": 1.81, "RPBE": 1.71}, "activation energy, with its formation, eV": {"r²SCAN": 5.48, "PBEsol": 5.23, "RPBE": 5.0, "spread": "0.49 eV, or 9% of their mean size"}, "r²SCAN migration volume": 0.5, "rates": {"r²SCAN unstable mode, i THz": 2.1, "r²SCAN Vineyard prefactor from form 1, in the fixed cell, THz": 12.0, "prefactor with thermal expansion, as used, THz": 14.0, "log10 of the passages over one such saddle each way, per second, over the number of defects in the lowest form": {"100 °C": {"r²SCAN": -16.8, "PBEsol": -15.9, "RPBE": -14.4, "spread": 2.4}, "300 °C": {"r²SCAN": -6.3, "PBEsol": -5.8, "RPBE": -4.8, "spread": 1.5}, "400 °C": {"r²SCAN": -3.5, "PBEsol": -3.0, "RPBE": -2.1, "spread": 1.4}}}, "log10 of the defect's own diffusion coefficient at 300 °C, in cm²/s": {"r²SCAN": -21.3, "PBEsol": -20.8, "RPBE": -19.8}, "limiting saddle, in r²SCAN": {"moving atoms": [{"element": "Mo", "off the straight line": 0.12, "neighbours": {"Mo": "1 at 2.48", "Al": "2 at 2.53, 1 at 2.57, 1 at 2.92, 1 at 2.96, 1 at 3.10"}}], "structure": {"elements, in order": "Al158Mo33", "positions": [[-1.687, 2.8349, 10.911], [-3.2231, 5.6635, 15.2905], [-2.4634, 4.2544, 8.6162], [-3.2947, 2.8732, 15.2879], [7.3558, -1.4134, 13.0396], [-1.6098, 5.6181, 10.9119], [-2.4554, 4.2471, 17.5384], [-0.8435, 4.1957, 15.29], [-4.0609, 4.2883, 10.9142], [-4.8859, -2.833, 13.1715], [-4.1369, 7.0766, 10.9168], [4.1277, 4.2654, 6.5574], [-4.8994, -2.8348, 17.414], [4.051, 1.4761, 6.555], [4.9, 2.8394, 13.0524], [-4.0637, -1.4564, 19.6599], [4.9031, 2.8536, 8.8088], [6.5089, 2.7908, 6.5543], [3.2944, -8.4449, 10.9227], [-7.3535, 1.4165, 13.1682], [3.2175, -5.6575, 10.92], [1.6781, -2.8355, 15.294], [2.4534, -4.2416, 8.6747], [1.586, -5.6126, 15.2881], [2.4026, 7.0577, 13.0453], [3.2893, -2.872, 10.9223], [2.4679, -4.2216, 17.5622], [4.0587, -4.2654, 15.3156], [0.8347, -4.2085, 10.9282], [2.4384, -7.0656, 13.1663], [3.2182, 2.8508, 10.925], [1.6692, 5.6342, 15.3076], [2.4497, 4.2723, 8.6809], [1.6089, 2.8567, 15.3005], [-7.3529, -1.4215, 13.0395], [3.3129, 5.667, 10.9402], [2.4538, 4.2234, 17.5515], [4.0593, 4.1766, 15.3034], [0.8483, 4.2972, 10.9181], [-0.0132, 0.0188, 4.4333], [0.7638, -1.4182, 10.9248], [-0.7666, 1.4053, 15.2908], [-0.0021, 0.0145, 8.6708], [-0.8408, -1.3884, 15.287], [-0.0158, -0.0009, 21.7796], [0.8385, 1.3837, 10.9155], [0.0016, -0.0095, 17.5372], [1.6114, -0.0498, 15.2948], [-1.609, 0.0386, 10.9213], [-0.0005, -2.8505, 13.1678], [0.7705, 7.0803, 10.9152], [-0.7667, 9.9042, 15.2947], [-0.0092, -2.8492, 17.4027], [-0.8493, 7.1189, 15.2951], [-0.0034, -2.822, 4.3062], [0.837, -1.4781, 19.6537], [-0.0074, 8.4927, 17.5445], [1.6221, 8.4341, 15.2934], [-1.6172, -2.8047, 19.6433], [-2.4496, 1.4101, 13.167], [-1.6873, -0.0074, 19.6539], [6.5949, -2.8282, 15.2861], [-2.4553, 1.41, 17.4088], [6.5073, -5.6109, 15.2898], [-2.4356, 1.5192, 4.291], [-1.6133, 2.7831, 19.6545], [7.3721, -4.2418, 17.5155], [8.9658, -4.2891, 15.2865], [5.742, -4.2001, 10.9207], [-2.4572, -1.4168, 21.9049], [8.1083, 2.8514, 10.9268], [-3.22, 0.0424, 6.5411], [7.3527, 4.2589, 8.6778], [-3.2941, -2.7764, 6.5608], [-2.4391, -1.4315, 13.0413], [-1.6194, -0.0116, 2.184], [-2.449, -1.4158, 8.7977], [-0.8483, -1.4428, 6.5517], [5.7417, 4.3417, 10.935], [-4.911, 5.6672, 13.1701], [5.6644, -1.4091, 10.9218], [4.1536, 1.3843, 15.3235], [4.8994, 0.013, 8.6759], [4.0644, -1.3806, 15.298], [-5.0541, -5.5878, 13.0815], [5.7397, 1.3867, 10.9269], [4.9627, -0.0984, 17.6193], [6.5219, -0.0435, 15.2962], [3.2899, 0.0537, 10.9269], [4.9017, -2.8315, 13.1721], [5.7245, 7.2359, 10.9323], [-5.7224, 4.2314, 6.6], [4.9561, -2.7834, 17.4572], [-5.7662, 1.4076, 6.6044], [-4.9027, 2.8315, 13.0409], [-4.8905, 2.8158, 8.8077], [-3.268, 2.8298, 6.4888], [3.3912, -2.7073, 19.6799], [2.4607, 1.4176, 13.1782], [3.2125, -0.0093, 19.6667], [-8.1144, -2.8311, 15.2867], [2.4715, 1.3898, 17.4241], [-8.2076, -5.617, 15.3065], [2.4377, 1.4298, 4.3048], [-6.493, -2.9055, 10.9336], [-7.3493, -4.2465, 17.54], [-5.7396, -4.2856, 15.309], [0.8438, 1.4526, 19.6558], [2.391, -1.4227, 21.9173], [-6.5918, 2.8302, 10.9237], [1.6786, 0.0102, 6.5522], [-7.3767, 4.2396, 8.6901], [1.6127, -2.7787, 6.5505], [2.4516, -1.4162, 13.0475], [-6.5161, 5.6208, 10.9216], [2.4499, -1.405, 8.8015], [4.0603, -1.455, 6.5531], [0.8299, -1.3616, 2.1925], [-0.0108, 5.6592, 13.1677], [0.7667, 4.2421, 19.6596], [-0.7619, -4.2416, 6.552], [-0.0072, 5.658, 17.4196], [-0.8308, -7.0314, 6.5439], [-0.0713, -5.705, 13.03], [-8.9674, 1.3696, 10.9278], [0.0199, -5.6592, 8.7873], [1.6203, -5.7029, 6.5461], [8.1916, 0.0532, 10.9252], [-0.0065, 2.8307, 21.9046], [0.7723, 1.4126, 2.1782], [-0.8427, 4.2652, 6.4675], [0.0205, -8.4949, 8.6545], [-0.8548, 1.491, 6.5459], [0.0001, 2.8287, 13.04], [0.8607, -7.1167, 10.906], [-0.0165, 2.8572, 8.7812], [1.5849, 2.8112, 6.5549], [-1.5643, -8.4711, 10.8469], [7.3532, 1.425, 13.1749], [-1.6183, -5.6732, 10.8844], [-3.2174, -2.87, 15.2903], [-2.4442, -4.2555, 8.669], [-3.3071, -5.752, 15.1195], [-2.4586, 7.0766, 13.0418], [-1.6132, -2.8836, 10.9113], [-2.4698, -4.2851, 17.5085], [-0.8723, -4.3262, 15.2771], [-4.0075, -4.3451, 10.9456], [4.8966, 5.6725, 13.1829], [-4.1245, -1.4615, 10.9272], [-5.6645, 1.4119, 15.289], [-4.8917, -0.0324, 8.6874], [-5.7391, -1.3792, 15.287], [4.8978, -5.655, 13.0489], [-4.0603, 1.3529, 10.9253], [-4.9007, -0.0006, 17.5344], [-3.2898, -0.0614, 15.2835], [-6.5093, 0.0321, 10.925], [-2.4032, -7.0792, 8.7054], [-2.4562, 4.2452, 13.101], [-4.8942, -2.8615, 8.7598], [4.9003, 2.8352, 4.3702], [-7.3691, 1.4006, 8.7531], [2.4555, -4.2441, 13.1105], [2.4695, -7.0757, 8.7259], [2.4432, 4.2389, 13.1163], [0.0101, -0.0077, -0.0042], [0.0054, 0.0025, 13.1052], [0.0121, -2.8171, 8.7267], [-0.0247, 8.4899, 13.1093], [-2.4585, 1.4102, 8.7451], [7.3534, -4.247, 13.0985], [-2.4558, -1.4204, 17.4697], [-2.4574, -1.3982, 4.3727], [-4.9113, 5.6554, 8.7375], [4.908, 0.0008, 13.111], [4.9036, -2.8271, 8.7356], [-5.0483, 2.7787, 4.4881], [2.4518, 1.4263, 8.7369], [-7.3844, -4.2427, 13.1173], [2.4642, -1.4187, 17.4825], [2.4512, -1.411, 4.3697], [-0.003, 5.6627, 8.7357], [0.0019, -5.6581, 4.3672], [-0.0053, 2.8228, 17.4771], [0.0064, 2.8309, 4.3452], [7.348, 1.4227, 8.7418], [-2.4382, -4.2252, 13.0924], [4.9097, 5.6906, 8.7563], [-4.9013, -0.0127, 13.1036], [-3.3498, -7.1582, 12.063]]}}}}, "for reference, copper's vacancy, calculated alike": {"migration barrier, eV": {"r²SCAN": 0.81, "PBEsol": 0.82, "RPBE": 0.69}, "activation energy, with its formation, eV": {"r²SCAN": 1.96, "PBEsol": 2.07, "RPBE": 1.68}}, "run_times": ["r²SCAN relaxation of the crystal, and its stresses in each functional, in our DFT code (12 atoms): 227 s on 16 vCPUs (AMD EPYC).", "r²SCAN relaxation in our DFT code (192 atoms): 8 s on one H200.", "r²SCAN single point, with a search for lower electronic states, in our DFT code (192 atoms): 25 s on one H200.", "PBEsol single point, with a search for lower electronic states, in our DFT code (192 atoms): 13 s on one H200.", "RPBE single point, with a search for lower electronic states, in our DFT code (192 atoms): 11 s on one H200.", "r²SCAN vibrations in our DFT code, 2 runs (192 atoms): 19 to 20 s each on one H200.", "search for forms and paths on a learned potential (191 atoms): 10,079 s on 16 vCPUs (AMD EPYC).", "r²SCAN single points on proposed structures in our DFT code, 9 runs (191 atoms): 379 to 607 s each on 16 vCPUs (AMD EPYC 9755, Intel Xeon, Intel Xeon 6975P-C, Intel Xeon Platinum 8488C).", "r²SCAN relaxation in our DFT code, 14 runs (191 atoms): 10 to 22 s each on one H100.", "r²SCAN climbing-image elastic band in our DFT code, 12 runs (191 atoms): 30 to 65 s each on one H100.", "r²SCAN single point, with a search for lower electronic states, in our DFT code, 25 runs (191 atoms): 20 to 34 s each on one H100.", "PBEsol single point, with a search for lower electronic states, in our DFT code, 25 runs (191 atoms): 12 to 25 s each on one H100.", "RPBE single point, with a search for lower electronic states, in our DFT code, 25 runs (191 atoms): 14 to 25 s each on one H100.", "r²SCAN vibrations, for some of the atoms, in our DFT code, 35 runs (191 atoms): 165 to 191 s each on one H100.", "r²SCAN vibrations, for some of the atoms, in our DFT code (191 atoms): 9,833 s on 16 vCPUs (Intel Xeon 6975P-C)."]}